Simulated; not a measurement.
{"property": "nucleation of a metal on a surface: a small cluster, flat against heaped", "metal": "In", "atoms": 4, "substrate": "bare monoclinic HfO₂(-111)", "series": ["In clusters on bare monoclinic HfO₂(-111), by the number of atoms", "Clusters of 4 atoms on bare monoclinic HfO₂(-111), by the metal", "Clusters of 4 In atoms, by the substrate"], "slab": "The slab was cut from the bulk crystal, with 3 trilayers, of which the lowest is held. Its back is bare and relaxed. Its cell has 108 atoms.", "method": "Plane-wave PAW DFT, with a dipole correction, a 2×2 k-mesh and 0.03 eV of Gaussian smearing, from which the energies are extrapolated to none. r²SCAN+rVV10 (cutoff 570 eV) chose the structures. PBEsol (510 eV) and rev-vdW-DF2 (510 eV) relaxed those again wherever they give a value, with no wider search. All are on r²SCAN+rVV10's lattice. HSE06+D3(BJ) (510 eV) gives single points on r²SCAN+rVV10's structures. In the DFT code each final energy had a search for lower electronic states with collinear spins, which doesn't try every magnetic order. There is no spin–orbit, zero-point or thermal term, and no vibrations were calculated. The free atom is in each method's lowest state, which needn't be the real atom's.", "search": "The learned potentials PET-MAD-S v1.6.0 and PET-OMat-S v1.0.0 (with D3) and a third one relaxed 450 random, grown and altered starts, and any that split or came within 4.3 Å of its periodic image was dropped. r²SCAN+rVV10 at 450 eV on a 1×1 k-mesh shifted off Γ began to relax 20 of their low structures, and went on with 8, of which 4 had the full settings. A potential also chose some of the relaxations' steps, but every structure here ends on DFT's own forces (at most 0.06 eV/Å, or 0.08 in the other relaxed methods).", "definitions": "A cluster is heaped if an atom sits on top of others, or stands over 1.2 Å above one and clearly further from the slab, so an upright one counts. Any other is called flat, and can be tilted, puckered or even three-dimensional. Either may be a saddle. One under which a bond of the slab has parted counts apart, as reacted. Reactions, alloying and defects weren't searched for. But for their difference, the energies are of the lower of flat and heaped, and a positive binding is a gain.", "known_errors": "This method missed our own marks against measurements. In r²SCAN+rVV10, dimers' binding on metals had a median error of 47% (0.09 eV; always guessing the measured median gives 34%), too strong in 6 of 14, with the right sign in 10 of 11 changes over 0.1 eV. Lone atoms' binding, nearly all on metals, had a median error of 26% (0.53 eV; always guessing the measured median gives 15%), too strong in 21 of 26, with the right sign in 48 of 62 changes over 0.1 eV. Whether the flat cluster of six is the lower gave the observed wetting in 50 of 59 pairs, and wrongly said 'wets' in 9 and 'does not wet' in 0, while guessing that metals alone are wetted gets 50. No nitride, silica or passivated face was among these. A search of twice the effort from another seed, on 25 random pairs of this sort, ended over 0.1 eV lower for 8 of 129 structures and as much higher for 1 (by at most 1.2 eV, or 11% of that one's binding against free atoms). It found 6 forms that the first hadn't, and missed 3. With a denser mesh (and a metal one layer thicker) or a wider sheet, the binding per atom of 12 clusters of four against free atoms moved by at most 0.09 eV (2%). Heaped less flat moved by at most 0.11 eV (10% of its mean size), but for one case whose new search missed the lowest heap, by 2.0 eV.", "energies_eV": {"heaped less flat, for the whole cluster (positive if flat is lower)": {"r²SCAN+rVV10": 0.31, "PBEsol": 0.2, "rev-vdW-DF2": 0.36, "HSE06+D3(BJ)": 0.37}, "binding per atom, against lone adatoms": {"r²SCAN+rVV10": 0.46, "PBEsol": 0.53, "rev-vdW-DF2": 0.5, "HSE06+D3(BJ)": 0.56}, "binding of the last atom, against a lone adatom": {"r²SCAN+rVV10": 0.61, "PBEsol": 0.74, "rev-vdW-DF2": 0.82}, "binding per atom, against free atoms": {"r²SCAN+rVV10": 2.0, "PBEsol": 1.94, "rev-vdW-DF2": 1.82, "HSE06+D3(BJ)": 2.0}, "binding against two clusters, of 2 and 2 atoms": {"r²SCAN+rVV10": 0.94, "PBEsol": 0.84, "rev-vdW-DF2": 0.93, "HSE06+D3(BJ)": 1.1}}, "agreement_on_the_sign": {"heaped less flat, for the whole cluster (positive if flat is lower)": "all 4 methods agree", "binding per atom, against lone adatoms": "all 4 methods agree"}, "structures_in_r²SCAN+rVV10": {"surface_cell_ang": [[11.87, 0.0], [-4.94, 11.03]], "flat": {"shape": "planar", "raised_atoms": 0, "distances_between_neighbours_ang": [3.06, 3.09, 3.2], "each_atom's_nearest_in_the_slab_ang": ["O 2.43", "O 2.44, O 2.60", "O 2.40, O 2.76", "O 2.28"], "heights_over_the_clean_slab's_highest_atom_but_H_ang": [1.41, 1.71, 1.69, 2.04], "largest_move_of_a_slab_atom_but_H_ang": 0.37, "bader_charge_e": 0.7, "atoms'_Hirshfeld_moments_muB": [0.0, 0.0, 0.0, 0.0], "moment_of_the_cell_muB": 0.0, "highest_filled_and_lowest_empty_level_on_the_mesh_from_the_vacuum_eV": [-4.09, -2.9], "binding_within_the_cluster_lifted_off_and_frozen_eV": 4.12, "binding_of_that_frozen_cluster_to_the_slab_eV": 3.86, "distance_to_its_periodic_image_ang": 6.3, "atoms_from_its_middle_ang": ["In 0.15 -0.30 -0.30", "In -0.74 2.75 0.00", "In -2.55 -1.71 -0.02", "In 3.15 -0.74 0.32"], "nearest_slab_atoms_ang": ["O 3.49 0.26 -1.69", "O -2.81 -3.40 -1.70", "O 0.91 -0.84 -2.54", "O -2.15 3.79 -1.71", "O 0.73 3.10 -2.12", "O -3.10 -0.87 -2.59", "Hf -1.17 -0.32 -3.03", "Hf 1.84 1.15 -2.54", "Hf -1.08 3.05 -3.27", "Hf -4.41 -2.56 -2.62"]}, "heaped": {"shape": "three-dimensional", "raised_atoms": 1, "distances_between_neighbours_ang": [2.87, 2.96, 3.0, 3.05], "each_atom's_nearest_in_the_slab_ang": ["O 2.44", "O 2.17", "O 2.32", "O 4.80"], "heights_over_the_clean_slab's_highest_atom_but_H_ang": [1.43, 1.8, 1.73, 4.04], "largest_move_of_a_slab_atom_but_H_ang": 0.36, "bader_charge_e": 0.44, "atoms'_Hirshfeld_moments_muB": [0.0, 0.0, 0.0, 0.0], "moment_of_the_cell_muB": 0.0, "highest_filled_and_lowest_empty_level_on_the_mesh_from_the_vacuum_eV": [-4.28, -3.2], "binding_within_the_cluster_lifted_off_and_frozen_eV": 4.49, "binding_of_that_frozen_cluster_to_the_slab_eV": 3.18, "distance_to_its_periodic_image_ang": 6.4, "atoms_from_its_middle_ang": ["In -0.40 0.66 -0.82", "In 2.59 0.18 -0.45", "In -2.99 -0.82 -0.52", "In 0.81 -0.02 1.79"], "nearest_slab_atoms_ang": ["O 3.07 1.30 -2.24", "O -3.24 -2.36 -2.24", "O 0.50 0.21 -3.05", "O -3.55 0.15 -3.18", "Hf -1.59 0.70 -3.58", "O 2.92 -1.21 -3.36", "Hf -4.84 -1.52 -3.18", "Hf 1.43 2.22 -3.14"]}}, "states_in_HSE06+D3(BJ)": {"flat": {"moment_of_the_cell_muB": 0.0, "highest_filled_and_lowest_empty_level_on_the_mesh_from_the_vacuum_eV": [-4.1, -2.6]}, "heaped": {"moment_of_the_cell_muB": 0.0, "highest_filled_and_lowest_empty_level_on_the_mesh_from_the_vacuum_eV": [-4.28, -2.95]}, "clean slab": {"band_edges_from_the_vacuum_on_a_2x2_mesh_through_Gamma_eV": [-7.52, -1.91]}, "D3's_part_of_heaped_less_flat_which_can_jump_with_coordination_eV": 0.22}, "lone_adatom": {"binding_against_the_free_atom_eV": {"r²SCAN+rVV10": 1.54, "PBEsol": 1.42, "rev-vdW-DF2": 1.32, "HSE06+D3(BJ)": 1.44}, "in_r²SCAN+rVV10": {"each_atom's_nearest_in_the_slab_ang": ["O 2.35, O 2.56"], "heights_over_the_clean_slab's_highest_atom_but_H_ang": [1.18], "largest_move_of_a_slab_atom_but_H_ang": 0.23, "bader_charge_e": 0.27, "atoms'_Hirshfeld_moments_muB": [0.4], "moment_of_the_cell_muB": 1.0, "highest_filled_and_lowest_empty_level_on_the_mesh_from_the_vacuum_eV": [-3.92, -2.81]}}, "free_atom's_unpaired_electrons": {"r²SCAN+rVV10": 1.0, "PBEsol": 1.0, "rev-vdW-DF2": 1.0, "HSE06+D3(BJ)": 1.0}, "clean_slab_in_r²SCAN+rVV10": {"band_edges_from_the_vacuum_on_a_2x2_mesh_through_Gamma_eV": [-6.84, -2.35]}, "other_runs": "Those of the lone adatom, the clean slab and the other references are in this pair's record of two atoms, and each smaller cluster's in its own.", "run_times": ["relaxations with a learned potential, and not DFT, 5 runs (112 atoms): 1 to 23 s each on one shared H100.", "search for a cluster's structures on the learned potential PET-MAD-S v1.6.0 (112 atoms): 539 s on 8 vCPUs (Intel Xeon).", "search for a cluster's structures on the learned potential PET-OMat-S v1.0.0 (112 atoms): 421 s on 8 vCPUs (Intel Xeon).", "r²SCAN+rVV10 points of a first look at a cluster, in the DFT code, 9 runs (112 atoms): 165 to 561 s each on 8 vCPUs (AMD EPYC, AMD EPYC 9755, Intel Xeon).", "r²SCAN+rVV10 points of a first look at a cluster (first steps chosen on PET-OMat-S v1.0.0, corrected to them), in the DFT code, 3 runs (112 atoms): 300 to 419 s each on 8 vCPUs (AMD EPYC).", "r²SCAN+rVV10 points of a first look at a cluster (first steps chosen on PET-MAD-S v1.6.0, corrected to them), in the DFT code, 8 runs (112 atoms): 232 to 930 s each on 8 vCPUs (AMD EPYC, Intel Xeon).", "r²SCAN+rVV10 points that relax a cluster, in the DFT code, 7 runs (112 atoms): 42 to 184 s each on 8 vCPUs (AMD EPYC, Intel Xeon).", "r²SCAN+rVV10 points that relax a cluster (first steps chosen on PET-MAD-S v1.6.0, corrected to them), in the DFT code (112 atoms): 1,272 s on 8 vCPUs (AMD EPYC).", "r²SCAN+rVV10 points that relax a cluster, with the search for lower states, in the DFT code, 4 runs (112 atoms): 1,031 to 1,335 s each on 16 vCPUs (AMD EPYC).", "PBEsol points that relax a cluster, with the search for lower states, in the DFT code, 2 runs (112 atoms): 343 to 790 s each on 16 vCPUs (AMD EPYC, Intel Xeon).", "rev-vdW-DF2 points that relax a cluster, with the search for lower states, in the DFT code, 2 runs (112 atoms): 517 to 671 s each on 16 vCPUs (AMD EPYC, Intel Xeon 6975P-C).", "HSE06+D3(BJ) single point, with no result as it ran out of memory, 2 runs: 4,103 to 5,680 s each on 32 vCPUs (Intel Xeon).", "HSE06+D3(BJ) single point of a cluster on its slab, with the search for lower states, in the DFT code (112 atoms): 2,740 s on 60 vCPUs (AMD EPYC).", "r²SCAN+rVV10 single points of a cluster lifted off its slab, with the search for lower states, in the DFT code, 2 runs (4 atoms): 337 to 445 s each on 8 vCPUs (AMD EPYC 9755).", "HSE06+D3(BJ) single point of a cluster on its slab, with the search for lower states, in the DFT code (112 atoms): 107 s on one H100."]}